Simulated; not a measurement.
{"formula": "RaWO4", "space_group": "I4_1/a", "property": "effective masses", "method": {"name": "r²SCAN without spin–orbit coupling or phonons, as the bare bands' conductivity masses, averaged over each edge's carriers at 300 K", "program": "The DFT code and BoltzTraP2 26.3.1"}, "notes": ["A carrier's mass is the harmonic mean over directions.", "The distance to the next band is the least at one k-point, among the states within 0.1 eV of the edge.", "Spin–orbit coupling on its heavy atoms can change the masses markedly.", "The remaining notes are on the crystal's structure and ground state.", "Nearly all the compounds of Ra from which the hull is built are copies of like elements' compounds, so a missing competing phase is likelier than usual.", "In a wide-gap oxide of Ti, V, Nb, Ta, Mo or W, the gap in r²SCAN is typically 0 to 15% below the measured edge of absorption, by our tests."], "caution": "Some of these results are doubtful; see the notes after them.", "values": {"electron_mass_mₑ": 2.2, "electron_masses_by_direction_mₑ": {"in the ab plane": 1.5, "along c": 24}, "electron_density_of_states_mass_mₑ": 3.8, "effective_density_of_conduction_states_at_300_K_per_cm3": 1.8e+20, "conduction_bottom_at": "Γ", "distance_to_the_next_conduction_band_eV": 0.0, "hole_mass_mₑ": 5.1, "hole_masses_by_direction_mₑ": {"in the ab plane": 4.0, "along c": 11}, "hole_density_of_states_mass_mₑ": 12, "effective_density_of_valence_states_at_300_K_per_cm3": 1.1e+21, "valence_top_at": "Γ", "distance_to_the_next_valence_band_eV": 0.0}, "structure": {"origin_choice": 2, "cell": {"a": 5.739, "c": 13.101}, "sites": [["Ra", "4a", 0, 0.25, 0.125], ["W", "4b", 0, 0.25, 0.625], ["O", "16f", 0.1154, 0.0202, 0.7014]], "relaxed_in": "r²SCAN", "starting_structure": "a guess, made by putting other elements into another crystal's structure, with its cell estimated from like compounds, by learned potentials and a fit to DFT's volumes"}, "ground_state": {"method": "r²SCAN", "program": "dft", "energy_above_hull_meV_per_atom": 0, "magnetic_order": "none"}, "notes_on_the_results": {"notes": ["Two bands meet at the valence top, to within 5 meV."], "on_the_method": {"known_error": "We have no test on bands as narrow as its holes', whose masses depend strongly on the functional, and whose real carriers often hop as small polarons, while in our tests the electrons' masses of 12 semiconductors were 8% off HSE06's."}}, "run_times": {"this_property": ["r²SCAN single point with band energies (12 atoms, 4×4×4 k-mesh, bands at 39 k-points): 8 s on 4 vCPUs (AMD EPYC).", "r²SCAN single point with band energies, 4 runs (12 atoms, 4×4×4 k-mesh): from 9 s (bands at 265 k-points) to 24 s (bands at 320 k-points) on 16 vCPUs, summing to 62 s.", "BoltzTraP2, band interpolation and Boltzmann transport (12 atoms, 12 bands, 541 irreducible k-points): 10 s on 4 vCPUs (AMD EPYC).", "Together these used 18 vCPU-minutes."]}}